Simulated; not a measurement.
{"formula": "Y6NiRu", "space_group": "Pmc2_1", "property": "a calculation that gave no result", "of": {"calculation": "the spins' linear response", "settings": {"transition": "Curie", "functional": "r2SCAN"}}, "method": {"name": "the spins' linear response, for the crystal as relaxed in r²SCAN", "program": "dft"}, "caution": "The crystal's structure or ground state is in some doubt; see the notes after the results.", "structure": {"cell": {"a": 9.445, "b": 6.392, "c": 7.105}, "sites": [["Y", "2a", 0, 0.1095, 0], ["Y", "2b", 0.5, 0.3851, 0.0843], ["Y", "4c", 0.1841, 0.4255, 0.3653], ["Y", "4c", 0.3186, 0.0702, 0.7165], ["Ni", "2a", 0, 0.3016, 0.6516], ["Ru", "2b", 0.5, 0.2156, 0.4292]], "relaxed_in": "r²SCAN", "starting_structure": "a guess, made by putting other elements into another crystal's structure, and relaxing or resizing it with learned potentials"}, "ground_state": {"method": "r²SCAN", "program": "dft", "energy_above_hull_meV_per_atom": 14, "magnetic_order": "ferromagnetic", "kind_of_order_is_decided_in_this_method": false}, "notes_on_the_results": {"notes": ["The calculation in r²SCAN gave no ordering temperature. The response couldn't be completed, as happens where a moment dies on the finer mesh or the state is unstable, so there are no values.", "The remaining notes are on the crystal's structure and ground state.", "DFT often gives a metal weak moments that the real one lacks, so this one's may not be real."]}, "run_times": {"this_calculation": ["r²SCAN single point (16 atoms, 36 k-points, spin-polarised, light settings): 69 s on 4 vCPUs (AMD EPYC).", "r²SCAN single point with exchange couplings, stopped by an error (16 atoms, 256 k-points, spin-polarised): 6.5 min on 16 vCPUs (AMD EPYC).", "Together these used 1.8 vCPU-hours."]}}